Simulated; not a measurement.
{"formula": "Ca6AlN5", "space_group": "P6_3/mcm", "property": "orbital make-up of the electronic states", "method": {"name": "r²SCAN, with Löwdin's projections of the states", "program": "our DFT code", "known_error": "In our tests on 61 crystals, our DFT code and VASP agreed within 0.05 eV on a centre and 1 point on a share nine times in ten, but another choice of orbitals often changes a share by 10 to 60% of itself, and typically moves a centre by 0.1 eV, or by 0.3 for an early metal's d and 0.7 for a metal's p."}, "notes": ["Our DFT code projects the states on free atoms' orbitals, made orthogonal by Löwdin's method, and our own script averages over energy, so counts and shares are approximate.", "A shell's centre is the mean energy of the middle 80% of its filled states, over all its element's atoms, and its marks are the means around their 10% and 90% points. Its count includes its share of the bonds, so a formally empty shell has one too.", "What a shell has below the lowest energy that is counted, as in the 2s bands of N, O and F, is left out, so its count can be short.", "Energies are from the valence-band top, and states are counted down to −12 eV. A shell may have gaps between its marks, so its centre is a mean and needn't be a level. Weight in a distant band can pull a mark far out, and the centre too.", "The shares of the highest filled and the lowest empty state are means over any states that are degenerate with them. Those within 0.3 eV can differ, since a flatter band nearby can outweigh that state.", "The empty d shell of Ca is projected on for the shares, and not for the counts.", "The d shell of Ca is wide enough to take in part of the neighbours' states, so its weight in the filled states can be too high."], "caution": "Some of these results are doubtful; see the notes after them.", "structure": {"cell": {"a": 6.282, "c": 12.116}, "sites": [["Ca", "12k", 0.4132, 0, 0.1232], ["Al", "2a", 0, 0, 0.25], ["N", "4d", "1/3", "2/3", 0], ["N", "6g", 0.7118, 0, 0.25]], "relaxed_in": "r²SCAN", "starting_structure": "a guess, made by putting other elements into another crystal's structure, and relaxing or resizing it with learned potentials"}, "values": {"filled_shells": {"Al 3p": {"electrons_per_atom": 1.1, "centre_eV": -2.34, "lower_mark_eV": -2.6, "upper_mark_eV": -1.6}, "N 2p": {"electrons_per_atom": 4.8, "centre_eV": -1.04, "lower_mark_eV": -2.6, "upper_mark_eV": -0.3}}, "shares_within_0.3_eV_of_the_valence_band_top_percent": {"N 2p": 79, "Ca 3d": 17, "the rest": 4}, "shares_within_0.3_eV_of_the_conduction_band_bottom_percent": {"Ca 3d": 36, "N 2p": 7, "the rest": 57}, "shares_of_the_highest_filled_state_percent": {"N 2p": 82, "Ca 3d": 16, "the rest": 2}, "shares_of_the_lowest_empty_state_percent": {"Ca 3d": 34, "N 2p": 2, "the rest": 65}}, "ground_state": {"method": "r²SCAN", "program": "our DFT code", "energy_above_hull_meV_per_atom": 8, "magnetic_order": "none"}, "notes_on_the_results": {"notes": ["The rest of the states lies in shells that aren't named, such as most elements' outer s, or in no orbital, as between the atoms. At the conduction-band bottom it is so large that the named shells are a poor description. Most metals' empty p shells aren't projected on, so their neighbours' counts and shares take in part of that weight.", "The remaining notes are on the crystal's structure and ground state.", "At its size, the gap in r²SCAN is typically 20 to 40% too narrow, by our tests, and can be under half the real one."]}, "run_times": {"this_property": ["Our DFT code, r²SCAN single point with density of states, 2 runs (24 atoms, 108 k-points, 500-point k-mesh for the density of states): 19 to 23 s each on 16 vCPUs (AMD EPYC).", "Of these, the runs added for the analysis of the shells (methods run: r²SCAN) used 6.1 vCPU-minutes.", "Of these, the runs added for the analysis of the band edges (methods run: r²SCAN) used 5.1 vCPU-minutes.", "A calculation may also rest on runs that weren't added for it."]}}